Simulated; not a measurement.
{"formula": "Ag3PdF8", "space_group": "R-3m", "property": "magnetic ground state among collinear orders", "method": {"name": "r²SCAN", "program": "dft", "known_error": "On oxides and halides that come out as metals without a U in our tests, it told rightly whether a magnet has a net moment or is an antiferromagnet in 25 of 44, and gave moments to 32 of 38 that have no magnetic order. Its competing phases and elements may have used one too. Put on one zero, their energies agreed within 0.13 meV per atom in nine of ten, but about one magnetic run in fifty ended in another state."}, "notes": ["The moments are spins alone, and a site's is that within a sphere whose radius is about 0.4 of its atom's shortest bond.", "A label such as F1 counts that element's sites, in the structure's order.", "Without a U, r²SCAN can turn an insulating oxide or halide with moments into a metal.", "r²SCAN can give a metal moments that are too large, or that the real one lacks, and can choose the wrong order."], "caution": "Some of these results are doubtful; see the notes after them.", "structure": {"cell": {"a": 7.495, "c": 10.135}, "sites": [["Ag", "9d", 0.5, 0, 0.5], ["Pd", "3b", 0, 0, 0.5], ["F", "6c", 0, 0, 0.1514], ["F", "18h", 0.1248, 0.8752, 0.6056]], "relaxed_in": "r²SCAN", "starting_structure": "a guess, made by putting other elements into another crystal's structure, and relaxing or resizing it with learned potentials"}, "values": {"magnetic_order": "ferromagnetic", "kind_of_order_is_decided_in_this_method": false, "net_moment_μB_per_formula_unit": 1.0, "magnetisation_T": 0.071, "site_moments_μB": {"Ag": 0.22, "F1": 0.12}, "spin_polarisation_at_fermi_level_percent": -100, "whole_band_gap_of_the_insulating_spin_eV": 1.1, "list_of_orders": [{"order": "parallel spins", "energy_meV_per_magnetic_atom": 0}, {"order": "spins opposed in none of the Ag–Ag pairs at 3.75 Å and all at 4.01 Å", "energy_meV_per_magnetic_atom": 2.9}, {"order": "spins opposed in 2/3 of the Ag–Ag pairs at 3.75 Å and 1/3 at 4.01 Å (0.2 μB on only 1/3 of the Ag)", "energy_meV_per_magnetic_atom": 16.8}, {"order": "no moments", "energy_meV_per_magnetic_atom": 21}]}, "ground_state": {"method": "r²SCAN", "program": "dft", "energy_above_hull_meV_per_atom": 0}, "notes_on_the_results": {"notes": ["By their coarse meshes of k-points, the list's energies can be several meV off.", "The polarisation is averaged over about 0.1 eV, and is negative since it favours the minority spin.", "The magnetic order is undecided, since the lowest states are too close to rank with confidence. One of them has opposed spins and no net moment, and the values are for another.", "This is the lowest state found from eight collinear starts. The list's distances and energies, per Ag, are from rougher runs with fewer k-points, on the structure relaxed from parallel spins. With the full k-points, and relaxed only where that promised a gain, the best other state lies 2.7 meV per Ag higher.", "The ground state's Fermi level lies about 0.3 eV below a gap of about 0.6 eV, with 1 hole between them for every 12 atoms. It is a half-metal, with its gap in the majority spin."]}}